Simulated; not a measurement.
{"material": "amorphous Al₅₇Y₃₂Si₁₁ oxide", "family": "silicate, aluminate and oxynitride glasses", "design": {"Al": 57, "Mg": 0, "Sr": 0, "La": 0, "Y": 32, "Sc": 0, "Ta": 0, "Ti": 0, "nitrogen": 0}, "nominal_atomic_percent": {"Al": 22.31, "Y": 12.52, "Si": 4.3, "O": 60.86}, "method": "One small cell of this glass, which a learned potential quenched from the melt. r²SCAN in the DFT code relaxed the atoms without spin, in a cell whose volume the potential had set, and HSE06 was run on the result. A gap lies between a cell's highest filled and lowest empty levels at Γ, so tail and defect states count. The formation energy is from the elements' crystals and O₂ and N₂ molecules, with no correction. The quench is many orders of magnitude faster than any real melt's, and the glass has no hydrogen or pores, so a deposited film may be denser or lighter. This composition may crystallise or unmix when it is really melted.", "check_against_measurements": "None of these values has been checked against measurements.", "atoms_in_the_cell": {"Al": 18, "O": 50, "Si": 4, "Y": 10}, "shows_crystalline_order": false, "formation_energy_ev_per_atom": -3.319, "r2scan_gap_ev": 4.229, "hse06_gap_ev": 5.258, "relaxation": {"converged": true, "steps": 5, "energy_change_ev": -0.071, "largest_force_left_ev_per_angstrom": 0.059}, "structure_from_the_learned_potential": {"cubic_cell_side_angstrom": 10.147, "positions_angstrom": {"Al": [[8.125, 7.388, 8.392], [0.617, 8.08, 9.778], [2.374, 4.384, 3.199], [5.233, 0.553, 1.3], [0.358, 3.262, 1.19], [2.845, 5.72, 10.138], [9.661, 5.414, 4.061], [1.467, 9.967, 5.275], [0.375, 4.994, 8.694], [2.917, 9.883, 7.987], [5.205, 7.659, 8.158], [7.971, 2.939, 3.42], [4.12, 8.596, 5.344], [0.197, 7.325, 6.303], [5.471, 4.778, 2.113], [3.14, 6.018, 7.164], [5.929, 5.109, 9.621], [6.009, 0.97, 4.91]], "O": [[4.551, 9.323, 8.412], [2.136, 0.23, 3.709], [4.068, 4.714, 3.242], [9.38, 6.424, 2.63], [6.429, 6.835, 9.427], [6.55, 5.418, 5.624], [8.908, 5.824, 8.19], [9.005, 2.86, 2.027], [5.649, 6.639, 2.386], [9.3, 8.375, 7.269], [1.86, 4.17, 1.519], [8.951, 8.001, 9.887], [6.925, 4.829, 0.951], [9.533, 0.192, 2.594], [0.721, 0.994, 6.318], [5.686, 9.424, 5.227], [1.286, 5.522, 3.933], [3.105, 6.915, 1.463], [4.431, 4.642, 0.486], [0.074, 3.807, 7.268], [7.551, 1.153, 3.982], [7.727, 1.335, 8.304], [4.838, 9.019, 1.519], [3.845, 1.47, 2.023], [4.417, 1.559, 4.479], [9.117, 6.409, 5.413], [1.43, 6.389, 7.1], [4.3, 7.246, 6.459], [6.525, 3.858, 8.548], [9.458, 0.721, 10.142], [2.21, 4.295, 8.97], [6.792, 7.944, 7.325], [2.942, 9.6, 6.209], [1.286, 1.673, 1.179], [3.428, 4.469, 6.377], [5.285, 1.684, 10.089], [3.922, 6.405, 8.764], [0.809, 8.372, 4.984], [0.983, 9.016, 1.15], [1.428, 9.254, 8.684], [3.669, 7.977, 3.725], [6.25, 2.252, 6.086], [2.265, 2.808, 4.0], [8.875, 3.906, 4.542], [3.103, 1.518, 8.211], [6.361, 3.572, 3.155], [9.745, 3.812, 9.882], [7.566, 8.652, 3.144], [1.153, 6.412, 9.829], [6.993, 0.643, 1.59]], "Si": [[4.355, 7.66, 2.244], [3.114, 1.493, 3.495], [0.284, 0.371, 1.224], [7.927, 0.026, 2.787]], "Y": [[1.328, 7.609, 2.938], [3.193, 2.666, 0.095], [7.101, 7.465, 5.24], [5.637, 1.29, 8.006], [1.895, 2.941, 6.807], [8.095, 4.272, 6.785], [9.571, 0.28, 7.978], [7.8, 2.59, 0.032], [7.72, 6.991, 1.387], [5.088, 3.963, 5.071]]}}, "structure_relaxed_by_dft": {"cubic_cell_side_angstrom": 10.147, "positions_angstrom": {"Al": [[8.134, 7.382, 8.389], [0.625, 8.081, 9.765], [2.388, 4.386, 3.199], [5.219, 0.546, 1.286], [0.349, 3.268, 1.219], [2.838, 5.711, 10.131], [9.67, 5.393, 4.084], [1.472, 9.972, 5.26], [0.369, 4.967, 8.726], [2.908, 9.878, 7.993], [5.206, 7.657, 8.167], [7.98, 2.941, 3.441], [4.124, 8.601, 5.349], [0.211, 7.338, 6.282], [5.475, 4.761, 2.117], [3.152, 6.041, 7.133], [5.927, 5.105, 9.622], [5.988, 0.998, 4.899]], "O": [[4.552, 9.326, 8.413], [2.168, 0.223, 3.704], [4.079, 4.697, 3.248], [9.39, 6.388, 2.634], [6.424, 6.823, 9.417], [6.575, 5.439, 5.669], [8.906, 5.809, 8.205], [8.999, 2.865, 2.044], [5.653, 6.628, 2.369], [9.295, 8.371, 7.246], [1.844, 4.185, 1.528], [8.955, 7.999, 9.875], [6.923, 4.818, 0.95], [9.501, 0.2, 2.56], [0.72, 0.99, 6.306], [5.684, 9.451, 5.238], [1.298, 5.522, 3.95], [3.104, 6.907, 1.472], [4.43, 4.638, 0.486], [0.088, 3.802, 7.3], [7.542, 1.152, 3.984], [7.733, 1.367, 8.282], [4.827, 9.015, 1.539], [3.847, 1.492, 2.013], [4.405, 1.596, 4.473], [9.134, 6.398, 5.424], [1.468, 6.456, 7.071], [4.35, 7.251, 6.454], [6.525, 3.854, 8.552], [9.444, 0.721, 10.111], [2.193, 4.283, 8.984], [6.799, 7.984, 7.347], [2.94, 9.596, 6.207], [1.262, 1.672, 1.187], [3.427, 4.475, 6.38], [5.288, 1.685, 10.079], [3.909, 6.401, 8.748], [0.795, 8.388, 4.939], [0.953, 9.013, 1.145], [1.409, 9.257, 8.671], [3.676, 7.954, 3.736], [6.245, 2.273, 6.08], [2.24, 2.805, 3.976], [8.891, 3.887, 4.574], [3.092, 1.52, 8.207], [6.377, 3.581, 3.182], [9.729, 3.808, 9.91], [7.588, 8.635, 3.162], [1.144, 6.408, 9.835], [6.974, 0.624, 1.592]], "Si": [[4.357, 7.646, 2.253], [3.115, 1.509, 3.483], [0.258, 0.371, 1.199], [7.906, 0.018, 2.791]], "Y": [[1.307, 7.58, 2.925], [3.184, 2.665, 0.078], [7.136, 7.472, 5.28], [5.647, 1.264, 7.99], [1.888, 2.944, 6.769], [8.1, 4.244, 6.819], [9.568, 0.279, 7.954], [7.801, 2.596, 0.034], [7.735, 6.973, 1.372], [5.108, 4.0, 5.091]]}}, "run_times": ["a learned potential's quench at 7 K/ps in LAMMPS, 4 melts to a run, 4 runs (399 to 401 atoms): 3,506 to 5,188 s each on 4 vCPUs (AMD EPYC).", "a learned potential's quench of 6 small cells in LAMMPS (79 atoms): 324 s on 4 vCPUs (AMD EPYC).", "r²SCAN relaxation, 6 runs (79 to 82 atoms): 20 to 40 s each on 16 vCPUs (AMD EPYC, Intel Xeon).", "r²SCAN single point, 6 runs (79 to 82 atoms): 8 to 11 s each on 16 vCPUs (AMD EPYC, Intel Xeon).", "HSE06 single point, 6 runs (79 to 82 atoms): 14 to 20 s each on 16 vCPUs (AMD EPYC)."]}